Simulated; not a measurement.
{"property": "how strain changes a point defect's energies", "host": "4H-SiC", "formula": "SiC", "defect": "B on a site of Si paired with S on a site of C", "symbol": "B_Si–S_C", "method": "Plane-wave PAW DFT, in a supercell of 400 sites with one k-point at Γ, Gaussian smearing of 0.01 eV and no symmetry, at 0 K and without vibrations, dispersion or spin–orbit coupling. Each charge starts from its own lowest site, structure and spin, which a search of many sites, rebonded shapes and random moves had found in r²SCAN and HSE06, without strain and with an older build. HSE06 relaxed the atoms to 0.005 eV/Å without strain, and to 0.01 at each strain of the series. DD-r²SCAN and r²SCAN each moved the atoms again, without strain. Each method has its own lattice and elastic constants, and its cutoff's middle is 390 eV in HSE06, 450 eV in DD-r²SCAN and 450 eV in r²SCAN. DD-r²SCAN is a dielectric-dependent global hybrid on r²SCAN, whose 15.1% of exact exchange is the inverse of r²SCAN's optical permittivity. G₀W₀ gives only the slope of the host's gap, on r²SCAN's orbitals and lattice and among 6×6×2 k-points. Each relaxed cell was searched for lower electronic states, with an open shell's net spin held. A strained one starts from the unstrained structure and magnetic order, so another form may come lower under strain. Dipoles come from the stress less the perfect supercell's, averaged over the defect's own symmetry. Charged formation energies have Kumagai and Oba's correction, with r²SCAN's static permittivity and its slope in the strain. Their dipoles take the band edge's own slope, in place of the program's estimated offset.", "known_error": "Against measurements, and as a share of their mean size, HSE06 missed the volumes of 12 dopants in Si, Ge, GaAs and diamond by 20% on average, the pressure shifts of 16 levels in Si, Ge, GaAs and InP by 19%, and the traceless dipoles of 6 defects in Si and diamond by 26%, with every clear sign right. Most of those levels' shifts are largely the band's own. No other host was checked, and so no oxide or nitride.", "definitions": "Strain and stress are positive in tension. The conventional cell's a lies along x and its b in the plane of x and y, and tensors are listed as xx, yy, zz, yz, xz and xy. The elastic dipole is minus the formation energy's slope in the strain, with the atoms' chemical potentials fixed. The relaxation volume is that energy's slope in the pressure, where 1 Å³ is 6.24 meV/GPa. It's the crystal's change of volume at a fixed number of sites. An atom's listed neighbours are only its nearest, and may leave out bonds that are over about a tenth longer. A charged defect's values depend on where its electrons go, and have the Fermi level tied to the valence band's top unless they name the conduction band. Where a strain splits either edge, dipoles and slopes take its mean, while the series takes the highest valence state and the lowest conduction one. Under biaxial strain the crystal is a film on the named plane with a free face, and under uniaxial stress a bar along the named direction with free sides, both by linear elasticity. Slopes are for the printed orientation under each equivalent plane or direction. The series takes at each sign the one that lowers the energy most, as if the defect could turn. Each charge is oriented and turned by itself, so the difference of two charges' printed slopes needn't be a level's. The values hold only for the printed form and its copies under the host's symmetry. Any form on an unlike site or along an unlike bond (basal instead of along c, or the reverse) wasn't strained, though it can lie close in energy and have slopes of the other sign.", "notes": [], "host_crystal": {"space_group": "P6_3mc", "a_b_c_Å": {"HSE06": [3.073, 3.073, 10.056], "DD-r²SCAN": [3.069, 3.069, 10.048], "r²SCAN": [3.078, 3.078, 10.077]}, "volume_per_atom_Å3": {"HSE06": 10.28, "DD-r²SCAN": 10.25, "r²SCAN": 10.33}, "bulk_modulus_GPa": {"HSE06": 233, "DD-r²SCAN": 235, "r²SCAN": 227}, "elastic_constants_in_HSE06_GPa": {"C11": 528, "C12": 115, "C13": 58, "C33": 577, "C44": 171, "C66": 207}, "band_gap_eV": {"HSE06": 3.15, "DD-r²SCAN": 3.51, "r²SCAN": 2.61}, "gap_under_pressure_meV_per_GPa": {"HSE06": 2.4, "DD-r²SCAN": 3.0, "r²SCAN": 2.2, "G₀W₀": 4.4}, "dipole_to_add_per_unit_charge_for_the_conduction_band_in_HSE06_eV": [-2.6, -2.6, 6.7, 0.0, 0.0, 0.0]}, "states": [{"charge": 1, "net_spin_μB": 0, "structure_in_HSE06": {"point_group_within_0.1_Å": "m", "in_words": "One S has 1 B at 2.06 Å and 3 Si at 2.18 to 2.19 Å, and lies on a site of C, which in the perfect crystal has 4 neighbours at a mean 1.88 Å. One B has 3 C at 1.68 Å and 1 S at 2.06 Å, and lies 0.32 Å from a site of Si, which in the perfect crystal has 4 neighbours at a mean 1.88 Å.", "nearest_atoms_Å": ["S -0.84 0.48 -0.35", "B 0.84 -0.48 0.35", "C 0.61 -2.00 -0.33", "C 2.04 0.47 -0.33", "C 0.61 -0.35 2.01", "Si -2.69 -0.45 0.32", "Si -0.96 2.56 0.32", "Si -0.95 0.55 -2.53"]}, "Bader_charges_and_volumes_in_HSE06": "S -1.52 e and 19.4 Å³; B +1.79 e and 3.0 Å³; the perfect host's C -2.87 e and 16.3 Å³; the perfect host's Si +2.87 e and 4.3 Å³", "elastic_dipole_eV": {"HSE06": [5.9, 4.2, -0.5, -0.5, 0.9, -1.4], "DD-r²SCAN": [6.3, 4.6, -0.2, -0.5, 0.9, -1.5], "r²SCAN": [6.4, 4.7, -0.2, -0.5, 0.9, -1.5]}, "relaxation_volume_Å3": {"HSE06": 2.2, "DD-r²SCAN": 2.4, "r²SCAN": 2.6}, "relaxation_volume_with_the_Fermi_level_at_the_conduction_band_Å3": {"HSE06": 2.6, "DD-r²SCAN": 2.9, "r²SCAN": 2.9}, "slopes_of_the_formation_energy": {"meV_per_%_of_biaxial_strain": {"(0 0 1)": {"HSE06": -102, "DD-r²SCAN": -109, "r²SCAN": -111}}, "meV_per_%_of_strain_under_uniaxial_stress": {"[1 0 0], [0 1 0]": {"HSE06": -50, "DD-r²SCAN": -54, "r²SCAN": -55}, "[1 1 0]": {"HSE06": -20, "DD-r²SCAN": -23, "r²SCAN": -24}}}}, {"charge": 0, "net_spin_μB": 1, "structure_in_HSE06": {"point_group_within_0.04_Å": "m", "in_words": "One B has 3 C at 1.69 Å and 1 S at 2.08 Å, and lies 0.30 Å from a site of Si, which in the perfect crystal has 4 neighbours at a mean 1.89 Å. One S has 1 B at 2.08 Å and 3 Si at 2.17 to 2.27 Å, and lies on a site of C, which in the perfect crystal has 4 neighbours at a mean 1.88 Å. The host's other largest moves are Si by 0.38 Å. The largest moments, in μB, are 0.14 on Si.", "nearest_atoms_Å": ["B -0.01 0.01 -1.04", "S 0.01 -0.01 1.04", "C 1.42 -0.82 -1.37", "C -1.45 -0.82 -1.36", "C -0.01 1.67 -1.36", "Si -1.74 -0.99 1.85", "Si -0.01 2.00 1.85", "Si 1.83 -1.05 1.91"]}, "Bader_charges_and_volumes_in_HSE06": "B +1.77 e and 3.1 Å³; S -1.49 e and 19.5 Å³", "elastic_dipole_eV": {"HSE06": [3.8, 3.1, 6.3, 0.0, 0.0, -0.6], "DD-r²SCAN": [3.9, 3.3, 7.2, 0.0, 0.0, -0.5], "r²SCAN": [3.9, 3.3, 6.8, 0.0, 0.0, -0.5]}, "relaxation_volume_Å3": {"HSE06": 3.0, "DD-r²SCAN": 3.3, "r²SCAN": 3.3}, "slopes_of_the_formation_energy": {"meV_per_%_of_biaxial_strain": {"(0 0 1)": {"HSE06": -56, "DD-r²SCAN": -58, "r²SCAN": -60}}, "meV_per_%_of_strain_under_uniaxial_stress": {"[1 0 0], [0 1 0]": {"HSE06": -26, "DD-r²SCAN": -27, "r²SCAN": -28}, "[1 1 0]": {"HSE06": -14, "DD-r²SCAN": -16, "r²SCAN": -17}}}}], "levels": [{"transition": "(+1/0)", "notes": ["These charges' lowest forms are different centres, on unlike sites, along unlike axes or with their parts exchanged. So this level and its shifts hold only if the defect can move from one to the other."], "above_the_valence_band_eV": {"HSE06": 2.97, "DD-r²SCAN": 3.1, "r²SCAN": 2.47}, "growth_of_its_distance_from_the_valence_band_meV_per_GPa": {"HSE06": 5, "DD-r²SCAN": 5, "r²SCAN": 5}, "growth_of_its_distance_from_the_conduction_band_meV_per_GPa": {"HSE06": -3, "DD-r²SCAN": -2, "r²SCAN": -2}}], "agreement_of_the_methods": "Each of the defect's volumes and slopes has 3 methods. Of the 10 that aren't close to zero, they agree on every sign, and their range is a median 10% of the largest size. They agree on the order of the charges' volumes.", "series_in_HSE06": {"hydrostatic_pressure": {"volume_change_%": [-1.5, 0.0, 1.5], "pressure_GPa": [3.6, 0.0, -3.38], "band_gap_eV": [3.154, 3.146, 3.137], "charge_+1": {"change_in_formation_energy_meV": [48, 0, -49], "the_same_at_the_conduction_band_meV": [56, 0, -58], "mean_distance_from_S_to_its_1_nearest_B_Å": [2.045, 2.063, 2.083], "mean_distance_from_B_to_its_3_nearest_C_Å": [1.674, 1.682, 1.69]}, "charge_0": {"change_in_formation_energy_meV": [66, 0, -67], "mean_distance_from_B_to_its_3_nearest_C_Å": [1.68, 1.689, 1.697], "mean_distance_from_S_to_its_1_nearest_B_Å": [2.057, 2.075, 2.093]}, "(+1/0)_between_different_centres_above_the_valence_band_eV": [2.984, 2.966, 2.948]}, "biaxial_strain_on_(0 0 1)": {"strain_%": [-2.0, -1.0, 0.0, 1.0, 2.0], "stress_GPa": [-13.71, -6.58, 0.0, 6.06, 11.62], "volume_change_per_unit_strain": 1.8, "band_gap_eV": [2.986, 3.073, 3.146, 3.145, 3.042], "rise_of_the_valence_top_beyond_its_mean_slope_meV": [14, 3, 0, 62, 158], "charge_+1": {"change_in_formation_energy_meV": [209, 103, 0, -43, -59], "the_same_at_the_conduction_band_meV": [49, 30, 0, -44, -163], "mean_distance_from_S_to_its_1_nearest_B_Å": [2.001, 2.03, 2.063, 2.101, 2.145], "mean_distance_from_B_to_its_3_nearest_C_Å": [1.668, 1.675, 1.682, 1.688, 1.693]}, "charge_0": {"change_in_formation_energy_meV": [74, 47, 0, -66, -158], "mean_distance_from_B_to_its_3_nearest_C_Å": [1.653, 1.671, 1.689, 1.707, 1.725], "mean_distance_from_S_to_its_1_nearest_B_Å": [2.092, 2.084, 2.075, 2.068, 2.063]}, "(+1/0)_between_different_centres_above_the_valence_band_eV": [2.831, 2.909, 2.966, 2.944, 2.867]}, "uniaxial_stress_along_[1 0 0]_unless_another_is_named": {"strain_%": [-1.0, 0.0, 1.0], "stress_GPa": [-5.12, 0.0, 4.87], "volume_change_per_unit_strain": 0.71, "band_gap_eV": [3.04, 3.146, 3.068], "rise_of_the_valence_top_beyond_its_mean_slope_meV": [55, 0, 50], "charge_+1": {"direction": ["[1 1 0]", null, "[1 0 0]"], "change_in_formation_energy_meV": [73, 0, -3], "the_same_at_the_conduction_band_meV": [-33, 0, -81], "mean_distance_from_S_to_its_1_nearest_B_Å": [2.067, 2.063, 2.088], "mean_distance_from_B_to_its_3_nearest_C_Å": [1.675, 1.682, 1.682]}, "charge_0": {"direction": ["[1 1 0]", null, "[1 0 0]"], "change_in_formation_energy_meV": [8, 0, -38], "mean_distance_from_B_to_its_3_nearest_C_Å": [1.681, 1.689, 1.695], "mean_distance_from_S_to_its_1_nearest_B_Å": [2.079, 2.075, 2.074]}, "(+1/0)_between_different_centres_above_the_valence_band_eV": [2.901, 2.966, 2.932]}}, "run_times": ["HSE06 relaxation and search for lower states of the perfect supercell, in the DFT code (400 atoms): 36 s on one H200.", "HSE06 relaxation and search for lower states, in the DFT code, 2 runs (400 atoms): 37 to 39 s each on one H100.", "HSE06 relaxations and searches for lower states under strain of the perfect supercell, in the DFT code, 3 runs (400 atoms): 63 to 113 s each on one H200.", "HSE06 relaxations and searches for lower states under strain of the perfect supercell, in the DFT code (400 atoms): 61 s on one H100.", "HSE06 relaxations and searches for lower states under strain, in the DFT code, 2 runs (400 atoms): 226 to 228 s each on one H100.", "DD-r²SCAN relaxation and search for lower states of the perfect supercell, in the DFT code (400 atoms): 45 s on one H100.", "DD-r²SCAN relaxation and search for lower states, in the DFT code, 2 runs (400 atoms): 53 to 72 s each on one H100.", "r²SCAN relaxation and search for lower states of the perfect supercell, in the DFT code (400 atoms): 122 s on 16 vCPUs (AMD EPYC).", "r²SCAN relaxation and search for lower states, in the DFT code, 2 runs (400 atoms): 171 to 594 s each on 16 vCPUs (Intel Xeon 6975P-C)."]}